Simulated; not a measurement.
{"what": "One Ar atom of 15 eV hits Mo(110), with half a layer of O in threefold hollows (2×1), along the normal, as an ion from a plasma would", "aimed_at": "a point 0.1 Å from the middle of the widest gap between the top atoms", "series": "Other records change one of the energy, the projectile, the angle, the aim and the surface.", "method": "Born–Oppenheimer dynamics on r²SCAN forces from plane-wave PAW DFT in VASP, at a cutoff of 400 eV, with the PAW files Mo_sv_GW, O_GW_new and Ar_GW, the Γ point, Gaussian smearing of 0.2 eV and no dipole correction. Our script moved the atoms by velocity Verlet, with a varying time step. The slab was relaxed in r²SCAN, to forces of 0.03 eV/Å, and starts at rest, with no thermal or zero-point motion. The Ar arrives as a neutral atom with 15 eV far from the surface, and stands for an ion that has been neutralised on its way in. The atoms at the slab's back are on weak springs, with friction and a mass of at least 16 daltons, so that they take up the shock as a deep solid would. Atoms over 5.4 Å to the side of the first contact have a weaker friction, which takes up what would have spread sideways, unless the projectile has touched them or they're off their sites. Spin-polarised states are tried as atoms come loose, but only for H and for those with two or more unpaired electrons when free, and not always for fast ones, which can be taken out from 1 Å beyond a bond's length. If a trial's state is lower, and the atom or group that gains the moment is loose, that gets the difference back as motion, having been pulled back by too high a state. Otherwise the difference is lost. Whatever comes clear of the slab is taken out of the cell, and its energy is corrected for the rest of its way by calculating it and the slab apart. The run ends 60 fs after the last atom had 1 eV or was on its way out, or at a limit of time or steps. It goes on for up to 510 fs after the hardest collision while a halogen, or a projectile heavier than He, is driven in and most of the energy is potential, since it may then rebound. If a bond has changed, an atom other than H is over 2 Å from its place, or the slab has gained or lost an atom, it's then relaxed with its back held, which is a sudden quench.", "surface": "The slab was cut from the bulk crystal, with 4 atomic layers. The lowest 2 are held at the bulk's places. The pattern of O is borrowed from W(110). For this impact it was repeated sideways, to 1.62 times the area and thickened by 2.2 Å of its crystal. The cell is Mo₁₃₀O₁₃, over 182 Å², and 10.0 Å thick. Here only 26 atoms count as its back, and the rest are free.", "known_errors": "This is one trajectory, and no yield or mean. The first collision changes smoothly with the aim and the energy, but what leaves and what damage stays can change wholly with a shift of a few tenths of an Å, as a real surface's vibrations would bring. The surface is undamaged, where one under a plasma is soon disordered. The electrons stay in their ground state, so an ion's neutralisation energy and any heating of the electrons are left out. Along the part of its path that lies no more than 1 Å outside the slab, Lindhard and Scharff's formula puts the projectile's loss to them at 1.1 eV (7% of its energy), which is only a rough guide for so slow an atom. The usual cells' sizes and frictions were tested with the learned potential NEP89 and a ZBL repulsion, on 780 impacts of Ar at 25 to 75 eV on 13 surfaces, against cells of about 800 to 1,500 atoms, which for the amorphous ones were wider but no deeper. The projectile's fate was the same in 97%, and the energy that it kept differed by a mean 0.4% of the impact's. Where either cell lost an atom off its top, both lost as many in about 70%. The counts of broken bonds differed by 28% of their mean. This sort of impact hasn't been checked against measurements.", "depths": "Depths count down from the host's top, which is the highest atom of its own elements in the slab at rest, outside any loose molecule, and are negative above that. Bonds are judged by distance.", "first_atoms_near_the_line_of_flight_in_r²SCAN": [{"atom": "Mo", "depth_Å": 0.08, "off_the_line_by_Å": 1.57, "bonded_to": "10 Mo and 1 O", "its_shortest_bond_Å": 2.03, "Bader_charge_e": 0.36}, {"atom": "Mo", "depth_Å": 0.08, "off_the_line_by_Å": 1.6, "bonded_to": "10 Mo and 1 O", "its_shortest_bond_Å": 2.03, "Bader_charge_e": 0.36}, {"atom": "Mo", "depth_Å": 0.0, "off_the_line_by_Å": 1.77, "bonded_to": "10 Mo and 2 O", "its_shortest_bond_Å": 2.04, "Bader_charge_e": 0.61}, {"atom": "Mo", "depth_Å": 2.27, "off_the_line_by_Å": 0.57, "bonded_to": "14 Mo", "its_shortest_bond_Å": 2.7, "Bader_charge_e": 0.04}], "outcome_in_r²SCAN": "The Ar is reflected, and keeps 3.43 eV (22.9% of its energy). Nothing else leaves within 201 fs. No bond is left broken or new.", "the_trajectory_in_r²SCAN": {"fs": 201, "steps": 78, "the_projectile's_greatest_depth_Å": -0.72, "its_closest_approaches_Å": {"Mo": 1.91, "O": 2.63}, "what_came_clear": [{"what": "Ar", "through": "the top", "clear_after_fs": 141, "kinetic_energy_far_away_eV": 3.43, "degrees_from_the_normal": 5, "turned_by_degrees": 175, "cost_of_the_rest_of_its_way_when_taken_out_eV": 0.03}], "greatest_kinetic_energy_of_one_of_the_slab's_atoms_eV": {"Mo": {"in_the_trajectory": 2.5, "from_a_head-on_collision_of_two_free_atoms": 12.45}, "O": {"in_the_trajectory": 0.19, "from_a_head-on_collision_of_two_free_atoms": 12.25}}, "where_the_energy_is_at_the_end_eV": {"the_motion_of_all_that_left": 3.43, "the_motion_of_all_that_stayed": 6.89, "potential_energy": 3.86, "taken_up_by_friction": 0.77, "lost_by_the_total's_error": 0.04}, "some_steps": {"columns": ["fs", "the projectile's depth, Å", "its kinetic energy, eV", "its nearest atom, Å", "the slab's kinetic energy, eV", "the potential energy, eV"], "rows": [[1.3, -3.86, 15.03, "O 3.80", 0.0, -0.04], [8.9, -3.21, 14.98, "O 3.36", 0.0, 0.0], [16.6, -2.56, 14.58, "O 3.00", 0.0, 0.38], [24.5, -1.91, 13.12, "Mo 2.54", 0.02, 1.82], [33.1, -1.27, 8.6, "Mo 2.09", 0.23, 6.11], [40.0, -0.91, 3.26, "Mo 1.92", 1.31, 10.42], [57.1, -0.77, 0.6, "Mo 2.11", 6.79, 7.53], [78.1, -1.36, 2.6, "O 2.68", 4.3, 8.06], [96.1, -2.04, 3.25, "O 2.96", 3.6, 8.07], [111.1, -2.64, 3.43, "O 3.22", 3.51, 7.97], [126.1, -3.25, 3.47, "O 3.56", 2.88, 8.51], [141.1, -3.86, 3.46, "O 3.97", 3.08, 8.22], [183.1, null, null, null, 6.86, 4.16]]}}, "the_hardest_collision": {"about": "The step with the greatest force on the projectile, before anything had left. Its potential energy counts from the slab at rest and the projectile far away, and is a single point in each method on r²SCAN's structures. ", "fs": 40.0, "depth_Å": -0.91, "nearest_atom": "Mo", "distance_Å": 1.92, "r²SCAN_force_eV_per_Å": 17.8, "the_projectile's_kinetic_energy_eV": 3.26, "potential_energy_eV": {"r²SCAN": 10.41, "r²SCAN+rVV10": 10.17, "PBEsol": 9.43, "RPBE": 11.15}, "the_methods'_spread": "1.72 eV, which is 11% of the impact's energy"}, "starting_structure": {"about": "36 atoms at and beneath the first contact, relaxed in r²SCAN. All places are in Cartesian Å, with x and y from the aim, and z from the host's top. The line of flight crosses x = y = 0 at z = 0.00.", "cell": [[-9.076, 10.268, 0.0], [-6.353, -12.835, 0.0], [0.0, 0.0, 24.0]], "atoms": ["O 2.62 -0.16 1.12", "O -2.82 -0.16 1.12", "O 1.72 2.41 1.12", "O -1.92 -2.73 1.12", "O -3.73 2.41 1.12", "O 3.53 -2.73 1.12", "O 0.81 4.98 1.12", "Mo -1.38 -1.10 0.00", "Mo -2.29 1.46 0.00", "Mo 3.16 1.46 0.00", "Mo -0.47 -3.67 0.00", "Mo 4.07 -1.10 0.00", "Mo 2.25 4.03 0.00", "Mo -3.20 4.03 0.00", "Mo 1.21 -1.00 -0.08", "Mo 0.30 1.57 -0.08", "Mo 2.12 -3.56 -0.08", "Mo -0.60 4.14 -0.08", "Mo -4.23 -1.00 -0.08", "Mo -3.33 -3.57 -0.08", "Mo -5.14 1.57 -0.08", "Mo 2.22 0.22 -2.22", "Mo 1.31 2.79 -2.22", "Mo -3.23 0.22 -2.22", "Mo -2.32 -2.35 -2.22", "Mo 3.12 -2.35 -2.22", "Mo -4.14 2.79 -2.22", "Mo -0.52 0.23 -2.27", "Mo 0.39 -2.34 -2.27", "Mo -1.43 2.80 -2.27", "Mo 4.02 2.80 -2.27", "Mo 4.92 0.23 -2.27", "Mo 0.41 1.49 -4.49", "Mo 1.32 -1.08 -4.49", "Mo -1.41 -1.06 -4.49", "Mo -2.32 1.51 -4.49"]}, "run_times": ["r²SCAN relaxation in VASP (143 atoms): 10,318 s on 32 vCPUs (AMD EPYC).", "single points of a free atom or molecule in VASP, in several spin states (r²SCAN) (1 atoms): 32 s on 16 vCPUs (AMD EPYC).", "a leg of a r²SCAN trajectory in VASP, 3 runs (144 atoms): 1,619 to 12,535 s each on 32 vCPUs (AMD EPYC, Intel Xeon).", "single points in VASP (r²SCAN, r²SCAN+rVV10, PBEsol, RPBE), 2 runs (143 to 144 atoms): 1,731 to 1,788 s each on 32 vCPUs (AMD EPYC, Intel Xeon).", "single points of a free atom or molecule in VASP, in several spin states (r²SCAN, r²SCAN+rVV10, PBEsol, RPBE) (1 atoms): 54 s on 16 vCPUs (AMD EPYC).", "r²SCAN single point in VASP, with Bader's charges by critic2 (143 atoms): 1,373 s on 32 vCPUs (Intel Xeon)."]}